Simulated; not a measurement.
{"material": "P6₃mc ZnO(11-20) on Cmcm InPO₄(011)", "family": "junctions of semiconductors and insulators", "design": {"substrate": "InPO4", "film": "ZnO", "fit": 1}, "method": "One abrupt interface between two stoichiometric slabs in vacuum, at 0 K, with the film strained to the substrate. Indices are on the axes of each space group's standard setting. Each crystal was relaxed beforehand in r²SCAN+rVV10 in VASP. The learned potential PET-MAD ranked its faces and endings, and with D3 chose the arrangement, and but for magnetic metals and some other magnets set the film's thinning and inner displacements and each slab's far face, which DFT holds as they are. r²SCAN+rVV10 in our DFT code (PAW, 480 eV, dipole correction) relaxed up to 6 Å on each side of the interface, and the same atoms of each slab alone, for up to three pairs of endings. The values are those of the pair with the highest work of separation less the cost of its two cuts, which is the potential's less what the bare slabs gain in DFT. Band edges are those of the unstrained bulk crystals in HSE06, plus any spin–orbit shift from r²SCAN in VASP, lined up by the atoms' potentials in each slab's middle, and followed to the interface along any field there.", "check_against_measurements": {"summary": "The valence offsets were compared with published measurements on 103 pairs, whatever face was measured, and the conduction offsets on 40, many of them derived from measured gaps. They were 0.91 and 0.93 eV off (root mean square). Half of the valence offsets were within 0.38 eV, but 19 missed by over 1 eV, and the worst by 3.9 eV. Sorted afterwards, those with a face that is said to be made neutral by a partly filled plane, or with a warning of a field, did no better than predicting no change, and those with a gap of over 6 eV were about 1.2 eV off. The work and the dipole are unchecked. About a fifth of the library was added after this comparison: most of its magnets, ordered alloys and semimetals, every crystal of over 24 atoms, and those with Pr, Nd or a noble gas.", "properties": {"valence offset": {"bar": "missed, with a mean error in a change of 0.92 eV, against a bar of 0.35 and 1.76 for predicting no change", "least_change_taken_as_resolved": "0.95 eV"}, "conduction offset": {"bar": "missed, with a mean error in a change of 0.70 eV, against a bar of 0.35 and 1.42 for predicting no change", "least_change_taken_as_resolved": "0.95 eV"}}}, "warnings": ["Nothing tests how far the two crystals would react in time, or whether this interface could be grown. Other faces, endings or oxygen contents can give very different values."], "caution": "Some of these results are doubtful; see the notes after them.", "substrate": {"formula": "InPO4", "space_group": "Cmcm", "lattice_lengths_A": [5.329, 7.944, 6.783], "face": "(011)", "cells_in_the_ending": 1, "outer_planes_before_relaxing": "O₄, P at 0.6 Å, In₂ at 1.1 Å, P at 1.7 Å", "on_the_relaxed_bare_face": "each element's outermost atom lies at a depth of 0.0 Å for O, 0.7 Å for P and 1.2 Å for In", "hse06_gap_eV": 4.53, "r2scan_rvv10_gap_without_spin_orbit_coupling_eV": 3.34, "spin_orbit_coupling_included": true, "bare_ionisation_energy_eV": 9.28, "bare_electron_affinity_eV": 4.75}, "film": {"formula": "ZnO", "space_group": "P6_3mc", "lattice_lengths_A": [3.232, 3.232, 5.202], "face": "(11-20)", "cells_in_the_ending": 1, "outer_planes_before_relaxing": "Zn₂O₂, Zn₂O₂ at 1.6 Å", "on_the_relaxed_bare_face": "each element's outermost atom lies at a depth of 0.0 Å for O and 0.2 Å for Zn", "note": "The lattice lengths are the unstrained crystal's, and the bare levels the strained film's.", "hse06_gap_eV": 2.52, "r2scan_rvv10_gap_without_spin_orbit_coupling_eV": 1.19, "spin_orbit_coupling_included": true, "bare_ionisation_energy_eV": 7.15, "bare_electron_affinity_eV": 4.63}, "fit": "2 cells of ZnO(11-20) on 1 of InPO₄(011), with [1-100] along [100], in 55.7 Å² and 196 atoms; the film is strained by +0.4% and −4.8% in the plane and +2.9% along its normal", "values": {"valence_offset_eV": 1.65, "conduction_offset_eV": -0.36, "work_of_separation_J_per_m2": 1.17, "shortest_distance_across_A": 1.93, "interface_dipole_eV": -0.49, "alignment": "straddling (type I), with the lower conduction edge in ZnO and the higher valence edge in ZnO"}, "standard_errors": {}, "definitions": {"valence_offset_eV": "The film's valence edge less the substrate's.", "conduction_offset_eV": "The film's conduction edge less the substrate's.", "work_of_separation_J_per_m2": "The energy to part the interface into two relaxed slabs, with the film still strained.", "shortest_distance_across_A": "The shortest distance between an atom of the substrate and one of the film.", "interface_dipole_eV": "How far joining raises the film's levels against the substrate's, from where a common vacuum level puts them."}, "search": ["the learned potential PET-MAD, with D3's dispersion, relaxed 32 placings, and has a work of separation of 1.14 J/m² for this one", "InPO₄ ends, before relaxing and in one cell of its face, in O₄, P at 0.6 Å, In₂ at 1.1 Å, P at 1.7 Å", "ZnO ends, before relaxing and in one cell of its face, in Zn₂O₂, Zn₂O₂ at 1.6 Å"], "other_endings": [], "bonding": "shortest distance across 1.93 Å (Zn–O, the film's atom first); contacts within 1.17 times their covalent radii and 0.7 Å of both atoms' shortest: Zn–O 5.4 per nm² at 1.93–2.17 Å, O–In 3.6 per nm² at 2.13–2.20 Å", "structure": {"cell_A": [[5.329, 0.0, 0.0], [0.0, 10.446, 0.0], [0.0, 0.0, 53.76]], "symbols": "O O O O P In In P O O O O O O O O P In In P O O O O O O O O P In In P O O O O O O O O P In In P O O O O O O O O P In In P O O O O O O O O P In In P O O O O O O O O P In In P O O O O Zn Zn O O Zn Zn O O Zn Zn O O Zn Zn O O Zn Zn O O Zn Zn O O Zn Zn O O Zn Zn O O Zn Zn O O Zn Zn O O Zn Zn O O Zn Zn O O Zn Zn O O Zn Zn O O Zn Zn O O Zn Zn O O Zn Zn O O Zn Zn O O Zn Zn O O Zn Zn O O Zn Zn O O Zn Zn O O Zn Zn O O Zn Zn O O Zn Zn O O Zn Zn O O Zn Zn O O Zn Zn O O", "substrate_atoms": 84, "positions_from_the_learned_potential_A": [[1.26, 1.24, 6.7], [4.07, 1.23, 6.7], [0.01, 9.51, 6.76], [5.33, 4.18, 6.54], [0.0, 0.57, 7.25], [2.67, 2.31, 7.76], [0.0, 7.88, 7.93], [0.0, 4.44, 7.99], [5.33, 0.65, 8.78], [5.32, 5.96, 8.42], [4.04, 3.84, 8.71], [1.3, 3.84, 8.71], [3.93, 8.65, 9.32], [1.4, 8.66, 9.32], [2.66, 6.53, 9.38], [2.66, 1.14, 9.49], [2.67, 7.94, 9.9], [0.0, 9.95, 10.46], [2.67, 4.65, 10.28], [2.66, 1.43, 10.96], [2.66, 8.18, 11.39], [2.66, 2.89, 11.36], [1.4, 0.75, 11.58], [3.93, 0.75, 11.58], [1.28, 5.57, 11.83], [4.05, 5.57, 11.83], [5.33, 3.45, 11.97], [0.0, 8.59, 12.04], [0.0, 4.89, 12.44], [2.66, 6.86, 12.99], [0.0, 1.64, 12.99], [0.0, 8.83, 13.53], [0.0, 5.13, 13.93], [0.0, 10.27, 14.0], [4.06, 8.14, 14.12], [1.27, 8.14, 14.12], [3.94, 2.56, 14.43], [1.39, 2.56, 14.43], [2.66, 0.43, 14.55], [2.66, 5.57, 14.62], [2.66, 1.87, 15.02], [0.0, 3.84, 15.57], [2.66, 9.06, 15.57], [2.66, 5.81, 16.11], [2.66, 2.11, 16.51], [2.66, 7.25, 16.58], [1.39, 5.12, 16.7], [3.94, 5.12, 16.7], [1.27, 9.98, 17.01], [4.06, 9.98, 17.01], [0.0, 7.86, 17.13], [0.0, 2.55, 17.2], [0.0, 9.29, 17.6], [2.66, 0.82, 18.15], [0.0, 6.04, 18.15], [0.0, 2.79, 18.69], [0.01, 9.57, 19.09], [5.33, 4.22, 19.18], [4.06, 2.09, 19.29], [1.27, 2.09, 19.29], [3.94, 6.96, 19.62], [1.39, 6.97, 19.61], [2.65, 4.83, 19.62], [2.69, 10.02, 19.85], [2.66, 6.24, 20.19], [0.02, 8.28, 20.69], [2.66, 3.04, 20.66], [2.7, 10.27, 21.34], [2.63, 6.34, 21.69], [2.63, 1.26, 21.81], [1.44, 9.52, 21.93], [4.0, 9.62, 21.93], [1.33, 3.85, 22.23], [4.11, 3.92, 22.06], [5.28, 1.78, 22.35], [5.17, 7.01, 22.27], [0.0, 3.24, 22.76], [2.81, 5.04, 23.4], [0.11, 0.01, 23.35], [0.06, 7.09, 23.75], [5.17, 3.49, 24.23], [0.05, 8.55, 24.3], [4.24, 6.3, 24.46], [1.41, 6.47, 24.12], [5.0, 7.23, 46.98], [3.62, 4.62, 46.98], [5.3, 3.82, 47.22], [3.32, 6.43, 47.22], [2.51, 7.07, 45.58], [0.78, 4.45, 45.58], [2.62, 3.8, 45.53], [0.67, 6.41, 45.53], [5.2, 7.07, 43.86], [3.41, 4.46, 43.86], [5.27, 3.82, 43.89], [3.35, 6.43, 43.89], [2.56, 7.06, 42.22], [0.73, 4.45, 42.22], [2.58, 3.81, 42.22], [0.71, 6.42, 42.22], [5.22, 7.06, 40.56], [3.39, 4.45, 40.56], [5.25, 3.81, 40.56], [3.37, 6.42, 40.56], [2.56, 7.06, 38.9], [0.73, 4.45, 38.9], [2.58, 3.81, 38.9], [0.71, 6.42, 38.9], [5.22, 7.06, 37.23], [3.39, 4.45, 37.23], [5.25, 3.81, 37.23], [3.37, 6.42, 37.23], [2.56, 7.06, 35.57], [0.73, 4.45, 35.57], [2.58, 3.81, 35.57], [0.71, 6.42, 35.57], [5.22, 7.06, 33.91], [3.39, 4.45, 33.91], [5.25, 3.81, 33.91], [3.37, 6.42, 33.91], [2.56, 7.06, 32.25], [0.73, 4.45, 32.25], [2.58, 3.81, 32.25], [0.71, 6.42, 32.25], [5.21, 7.1, 30.65], [3.36, 4.42, 30.52], [5.23, 3.79, 30.57], [3.42, 6.38, 30.66], [2.68, 7.03, 28.97], [0.66, 4.45, 28.84], [2.53, 3.8, 28.84], [0.87, 6.37, 29.22], [0.19, 7.04, 27.51], [3.22, 4.56, 27.12], [5.08, 3.68, 27.24], [3.74, 6.43, 27.47], [2.78, 7.09, 25.83], [0.61, 4.51, 25.68], [2.54, 3.81, 25.23], [1.42, 5.91, 26.62], [5.0, 2.0, 46.98], [3.62, 9.84, 46.98], [5.3, 9.04, 47.22], [3.32, 1.21, 47.22], [2.51, 1.84, 45.58], [0.78, 9.68, 45.58], [2.62, 9.02, 45.53], [0.67, 1.19, 45.53], [5.2, 1.85, 43.86], [3.41, 9.69, 43.86], [5.27, 9.04, 43.89], [3.35, 1.21, 43.89], [2.56, 1.84, 42.22], [0.73, 9.68, 42.22], [2.58, 9.03, 42.22], [0.71, 1.2, 42.22], [5.22, 1.84, 40.56], [3.39, 9.68, 40.56], [5.25, 9.03, 40.56], [3.37, 1.2, 40.56], [2.56, 1.84, 38.9], [0.73, 9.68, 38.9], [2.58, 9.03, 38.9], [0.71, 1.2, 38.9], [5.22, 1.84, 37.23], [3.39, 9.68, 37.23], [5.25, 9.03, 37.23], [3.37, 1.2, 37.23], [2.56, 1.84, 35.57], [0.73, 9.68, 35.57], [2.58, 9.03, 35.57], [0.71, 1.2, 35.57], [5.22, 1.84, 33.91], [3.39, 9.68, 33.91], [5.25, 9.03, 33.91], [3.37, 1.2, 33.91], [2.56, 1.84, 32.25], [0.73, 9.68, 32.25], [2.58, 9.03, 32.25], [0.71, 1.2, 32.25], [5.21, 1.84, 30.55], [3.39, 9.7, 30.6], [5.24, 9.06, 30.62], [3.33, 1.22, 30.53], [2.51, 1.86, 28.85], [0.81, 9.7, 29.03], [2.64, 9.03, 28.94], [0.64, 1.2, 28.81], [5.07, 1.76, 27.13], [3.49, 9.64, 27.27], [5.32, 9.0, 27.42], [3.21, 1.18, 27.08], [2.23, 1.97, 25.58], [1.03, 9.44, 25.91], [2.8, 8.97, 25.62], [0.66, 0.84, 25.26]], "relaxed_positions_A": [[1.26, 1.24, 6.7], [4.07, 1.23, 6.7], [0.01, 9.51, 6.76], [5.33, 4.18, 6.54], [0.0, 0.57, 7.25], [2.67, 2.31, 7.76], [0.0, 7.88, 7.93], [0.0, 4.44, 7.99], [5.33, 0.65, 8.78], [5.32, 5.96, 8.42], [4.04, 3.84, 8.71], [1.3, 3.84, 8.71], [3.93, 8.65, 9.32], [1.4, 8.66, 9.32], [2.66, 6.53, 9.38], [2.66, 1.14, 9.49], [2.67, 7.94, 9.9], [0.0, 9.95, 10.46], [2.67, 4.65, 10.28], [2.66, 1.43, 10.96], [2.66, 8.18, 11.39], [2.66, 2.89, 11.36], [1.4, 0.75, 11.58], [3.93, 0.75, 11.58], [1.28, 5.57, 11.83], [4.05, 5.57, 11.83], [5.33, 3.45, 11.97], [0.0, 8.59, 12.04], [0.0, 4.89, 12.44], [2.66, 6.86, 12.99], [0.0, 1.64, 12.99], [0.0, 8.83, 13.53], [0.0, 5.13, 13.93], [0.0, 10.27, 14.0], [4.06, 8.14, 14.12], [1.27, 8.14, 14.12], [3.94, 2.56, 14.43], [1.39, 2.56, 14.43], [2.66, 0.43, 14.55], [2.66, 5.57, 14.62], [2.66, 1.87, 15.02], [0.0, 3.84, 15.57], [2.66, 9.06, 15.57], [2.66, 5.81, 16.11], [2.66, 2.11, 16.51], [2.66, 7.25, 16.58], [1.39, 5.12, 16.7], [3.94, 5.12, 16.7], [1.27, 9.98, 17.01], [4.06, 9.98, 17.01], [0.0, 7.86, 17.13], [0.0, 2.55, 17.2], [0.0, 9.29, 17.6], [2.66, 0.82, 18.15], [0.0, 6.04, 18.15], [0.0, 2.79, 18.69], [0.01, 9.56, 19.09], [5.33, 4.22, 19.17], [4.06, 2.09, 19.28], [1.27, 2.08, 19.28], [3.94, 6.95, 19.6], [1.4, 6.97, 19.59], [2.66, 4.82, 19.6], [2.69, 10.02, 19.82], [2.66, 6.23, 20.18], [0.02, 8.27, 20.69], [2.66, 3.05, 20.67], [2.7, 10.26, 21.32], [2.62, 6.33, 21.68], [2.63, 1.25, 21.79], [1.45, 9.52, 21.91], [4.0, 9.61, 21.91], [1.33, 3.85, 22.22], [4.11, 3.93, 22.05], [5.28, 1.78, 22.33], [5.16, 7.0, 22.26], [0.0, 3.24, 22.75], [2.82, 5.03, 23.41], [0.1, 0.01, 23.34], [0.07, 7.09, 23.74], [5.17, 3.49, 24.22], [0.05, 8.55, 24.28], [4.25, 6.29, 24.46], [1.42, 6.47, 24.1], [5.0, 7.22, 46.99], [3.63, 4.61, 46.99], [5.3, 3.81, 47.23], [3.32, 6.43, 47.23], [2.51, 7.06, 45.59], [0.78, 4.45, 45.59], [2.62, 3.8, 45.54], [0.68, 6.41, 45.54], [5.21, 7.07, 43.87], [3.42, 4.46, 43.87], [5.27, 3.81, 43.9], [3.35, 6.43, 43.9], [2.56, 7.06, 42.23], [0.73, 4.45, 42.23], [2.59, 3.81, 42.23], [0.71, 6.42, 42.23], [5.23, 7.06, 40.57], [3.4, 4.45, 40.57], [5.25, 3.81, 40.57], [3.38, 6.42, 40.57], [2.56, 7.06, 38.91], [0.73, 4.45, 38.91], [2.59, 3.81, 38.91], [0.71, 6.42, 38.91], [5.23, 7.06, 37.25], [3.4, 4.45, 37.25], [5.25, 3.81, 37.25], [3.38, 6.42, 37.25], [2.56, 7.06, 35.58], [0.73, 4.45, 35.58], [2.59, 3.81, 35.58], [0.71, 6.42, 35.58], [5.23, 7.06, 33.92], [3.4, 4.45, 33.92], [5.25, 3.81, 33.92], [3.38, 6.42, 33.92], [2.56, 7.06, 32.26], [0.73, 4.45, 32.26], [2.59, 3.81, 32.26], [0.71, 6.42, 32.26], [5.21, 7.1, 30.67], [3.36, 4.42, 30.54], [5.23, 3.79, 30.58], [3.42, 6.38, 30.67], [2.68, 7.03, 28.98], [0.65, 4.46, 28.86], [2.53, 3.8, 28.84], [0.87, 6.37, 29.22], [0.18, 7.05, 27.52], [3.22, 4.56, 27.13], [5.07, 3.69, 27.24], [3.73, 6.43, 27.47], [2.79, 7.09, 25.84], [0.61, 4.51, 25.68], [2.53, 3.81, 25.22], [1.41, 5.93, 26.59], [5.0, 2.0, 46.99], [3.63, 9.84, 46.99], [5.3, 9.04, 47.23], [3.32, 1.2, 47.23], [2.51, 1.84, 45.59], [0.78, 9.67, 45.59], [2.62, 9.02, 45.54], [0.68, 1.19, 45.54], [5.21, 1.85, 43.87], [3.42, 9.68, 43.87], [5.27, 9.04, 43.9], [3.35, 1.2, 43.9], [2.56, 1.84, 42.23], [0.73, 9.67, 42.23], [2.59, 9.03, 42.23], [0.71, 1.19, 42.23], [5.23, 1.84, 40.57], [3.4, 9.67, 40.57], [5.25, 9.03, 40.57], [3.38, 1.19, 40.57], [2.56, 1.84, 38.91], [0.73, 9.67, 38.91], [2.59, 9.03, 38.91], [0.71, 1.19, 38.91], [5.23, 1.84, 37.25], [3.4, 9.67, 37.25], [5.25, 9.03, 37.25], [3.38, 1.19, 37.25], [2.56, 1.84, 35.58], [0.73, 9.67, 35.58], [2.59, 9.03, 35.58], [0.71, 1.19, 35.58], [5.23, 1.84, 33.92], [3.4, 9.67, 33.92], [5.25, 9.03, 33.92], [3.38, 1.19, 33.92], [2.56, 1.84, 32.26], [0.73, 9.67, 32.26], [2.59, 9.03, 32.26], [0.71, 1.19, 32.26], [5.21, 1.84, 30.58], [3.39, 9.7, 30.61], [5.23, 9.06, 30.63], [3.33, 1.22, 30.53], [2.5, 1.86, 28.86], [0.81, 9.7, 29.05], [2.64, 9.03, 28.94], [0.64, 1.2, 28.83], [5.05, 1.78, 27.19], [3.48, 9.64, 27.28], [5.32, 9.01, 27.42], [3.21, 1.19, 27.08], [2.24, 1.96, 25.57], [1.03, 9.44, 25.92], [2.8, 8.97, 25.61], [0.69, 0.82, 25.22]], "largest_force_eV_per_A": 0.056}, "notes_on_the_results": {"warnings": ["The joined cell has rearranged, moving an atom of O in ZnO by 1.3 Å, and another search could end elsewhere."]}, "run_times": ["structure search with the learned potential PET-MAD and D3 (196 atoms): 541 s on 16 vCPUs (AMD EPYC).", "r²SCAN+rVV10 potentials and edges of a bulk crystal in our DFT code, 2 runs (4 to 12 atoms): 4 to 8 s each on 16 vCPUs (AMD EPYC).", "HSE06 band edges of a bulk crystal in our DFT code, 2 runs (4 to 12 atoms): 13 to 18 s each on 16 vCPUs (AMD EPYC, Intel Xeon).", "r²SCAN+rVV10 relaxation of a slab in our DFT code, 3 runs (84 to 196 atoms): 31 to 813 s each on 16 vCPUs (AMD EPYC).", "r²SCAN+rVV10 single point of a slab in our DFT code, 3 runs (84 to 196 atoms): 22 to 290 s each on 16 vCPUs (AMD EPYC, Intel Xeon)."]}